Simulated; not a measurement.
{"formula": "Cs2FeMoS4", "space_group": "Fddd", "property": "effective masses", "method": {"name": "r²SCAN+rVV10 without spin–orbit coupling or phonons, as the bare bands' conductivity masses, averaged over each edge's carriers at 300 K", "program": "The DFT code and BoltzTraP2 26.3.1", "known_error": "We have no test on magnets, whose masses depend strongly on the functional."}, "notes": ["A carrier's mass is the harmonic mean over directions.", "The distance to the next band is the least at one k-point, among the states within 0.1 eV of the edge.", "A density-of-states mass is that of one band with both spins which would hold as many carriers.", "The moments are held in their order, which a real crystal may have lost at 300 K. Another order, even of nearly the same energy, can halve or double a heavy mass.", "Coordinates of k are in the reciprocal axes of the conventional cell.", "The remaining notes are on the crystal's structure and ground state.", "r²SCAN's large moments can open a gap in a chalcogenide or pnictide of Fe, Co or Ni that is really a metal, as FeSe is, though a real gap may also be over twice as wide.", "r²SCAN+rVV10 can choose the wrong magnetic order, or give one to a crystal that really has none."], "caution": "Some of these results are doubtful; see the notes after them.", "structure": {"origin_choice": 2, "cell": {"a": 5.586, "b": 13.811, "c": 24.428}, "sites": [["Cs", "16g", 0.125, 0.125, 0.4485], ["Fe", "8a", 0.125, 0.125, 0.125], ["Mo", "8b", 0.125, 0.125, 0.625], ["S", "32h", 0.1274, 0.2829, 0.9265]], "relaxed_in": "r²SCAN+rVV10", "starting_structure": "a guess, made by putting other elements into another crystal's structure, and relaxing or resizing it with learned potentials"}, "values": {"electron_mass_mₑ": 2.1, "electron_masses_by_direction_mₑ": {"along b": 1.4, "along a": 1.6, "along c": 17}, "electron_density_of_states_mass_mₑ": 2.8, "effective_density_of_conduction_states_at_300_K_per_cm3": 1.2e+20, "conduction_bottom_at": "near k = (0.5, 0.02, 0.07)", "distance_to_the_next_conduction_band_of_its_spin_eV": 0.0, "distance_to_the_conduction_bottom_of_the_other_spin_eV": 0.52, "hole_mass_mₑ": 1.5, "hole_masses_by_direction_mₑ": {"along a": 0.61, "along c": 5.0, "along b": 7.4}, "hole_density_of_states_mass_mₑ": 1.8, "effective_density_of_valence_states_at_300_K_per_cm3": 6.2e+19, "valence_top_at": "near k = (0.5, 0.02, 0.07)", "distance_to_the_next_valence_band_of_its_spin_eV": 0.0, "distance_to_the_valence_top_of_the_other_spin_eV": 1.5}, "ground_state": {"method": "r²SCAN+rVV10", "program": "dft", "energy_above_hull_meV_per_atom": 15, "magnetic_order": "ferrimagnetic", "kind_of_order_is_decided_in_this_method": false}, "notes_on_the_results": {"notes": ["The gap of these bands, 0.20 eV, is well under HSE06's, 1.09, but HSE06 can overstate the gaps of such compounds, so either may be the nearer.", "The real crystal may be a metal, without these band edges.", "The remaining notes are on the crystal's structure and ground state.", "The magnetic order is undecided, since the lowest states are too close to rank with confidence."]}, "run_times": {"this_property": ["r²SCAN+rVV10 single point with band energies, 6 runs (16 atoms, 80 k-points, spin-polarised): from 7 s (bands at 1 k-point) to 85 s (bands at 320 k-points) on 16 vCPUs, summing to 4.8 min.", "BoltzTraP2, band interpolation and Boltzmann transport (16 atoms, 6 bands, 401 irreducible k-points): 3 s on 4 vCPUs (AMD EPYC).", "Together these used 77 vCPU-minutes."]}}